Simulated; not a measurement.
{"material": "P6₃/mmc Ru(0001) on P6₃/m Si₃N₄(10-10)", "family": "metals on semiconductors and insulators", "design": {"substrate": "Si3N4", "film": "Ru", "fit": 1}, "method": "One abrupt interface between two stoichiometric slabs in vacuum, at 0 K, with the film strained to the substrate. Indices are on the axes of each space group's standard setting. Each crystal was relaxed beforehand in r²SCAN+rVV10 in VASP. The learned potential PET-MAD ranked its faces and endings, and with D3 chose the arrangement, and but for magnetic metals and some other magnets set the film's thinning and inner displacements and each slab's far face, which DFT holds as they are. r²SCAN+rVV10 in our DFT code (PAW, 480 eV, dipole correction) relaxed up to 6 Å on each side of the interface, and the same atoms of each slab alone, for up to three pairs of endings. The values are those of the pair with the highest work of separation less the cost of its two cuts, which is the potential's less what the bare slabs gain in DFT. Band edges are those of the unstrained bulk crystals in HSE06, plus any spin–orbit shift from r²SCAN in VASP, lined up by the atoms' potentials in each slab's middle, and followed to the interface along any field there.", "check_against_measurements": {"summary": "The barriers were compared with published measurements on 249 pairs, whatever face was measured and with a pair's two barriers related by its measured gap, and were 0.45 eV off for electrons and 0.53 for holes (root mean square), with the largest misses on wide gaps. Their differences between two substrates under one metal beat predicting none, though for electrons only narrowly without the gaps of over 5 eV, but those between two metals on one substrate didn't: they were 0.44 eV off against 0.38, though 70% of those measured at 0.2 eV or more had the right sign. The works were compared with those of 62 pairs, mostly from liquid drops on ceramics or glass and then raised by 28% (the median by which the solid metals' calculated surface energies exceed their liquids' measured surface tensions), and were 0.76 J/m² too high on average, most of all on nitrides, SiC and diamond, and their differences were worse than predicting none (1.04 against 0.54 J/m²). The dipole is unchecked. Where two metals' barriers were calculated to differ by 0.65 eV or more, the measured difference was typically a third of that, so a ranking of metals is the calculation's, and may not hold in real contacts. The 25 electron barriers that were calculated at 0.6 eV or less, with 1.5 eV or more for holes, were 0.5 eV too low on average. About a fifth of the library was added after this comparison: most of its magnets, ordered alloys and semimetals, every crystal of over 24 atoms, and those with Pr, Nd or a noble gas. Eleven electron barriers with those metals, seven of them Cr's, were then 0.77 eV off, or 0.43 without Cr on BN, which was 2.2 eV too low. Three more were stopped unfinished.", "properties": {"electron barrier": {"bar": "missed, with an error in a change of substrate of 0.63 eV, against a bar of 0.40 and 1.31 for predicting no change", "least_change_taken_as_resolved": "0.65 eV"}, "hole barrier": {"bar": "missed, with an error in a change of substrate of 0.80 eV, against a bar of 0.40 and 1.71 for predicting no change", "least_change_taken_as_resolved": "0.8 eV"}}, "failed": {"a barrier's change between two metals on one substrate": "an error of 0.44 eV, against a bar of 0.40 and 0.38 for predicting no change", "work of separation": "an error in a change of 1.04 J/m², against a bar of 0.45 and 0.54 for predicting no change"}}, "known_limit": "Against measurements of liquid metals on crystals with a gap, this method's works of separation did worse than predicting no change. They are those of ideal, clean faces, and can be many times the measured ones, above all on diamond, SiC and nitrides.", "warnings": ["Nothing tests how far the two crystals would react in time, or whether this interface could be grown. Other faces, endings or oxygen contents can give very different values."], "caution": "Some of these results are doubtful; see the notes after them.", "substrate": {"formula": "Si3N4", "space_group": "P6_3/m", "lattice_lengths_A": [7.597, 7.597, 2.903], "face": "(10-10)", "cells_in_the_ending": 1, "outer_planes_before_relaxing": "Si, N₃ at 0.6 Å, Si at 1.1 Å, Si at 1.5 Å", "on_the_relaxed_bare_face": "each element's outermost atom lies at a depth of 0.0 Å for N and 0.1 Å for Si", "hse06_gap_eV": 5.79, "r2scan_rvv10_gap_without_spin_orbit_coupling_eV": 4.97, "spin_orbit_coupling_included": false, "bare_ionisation_energy_eV": 7.53, "bare_electron_affinity_eV": 1.74}, "film": {"formula": "Ru", "space_group": "P6_3/mmc", "lattice_lengths_A": [2.699, 2.699, 4.267], "face": "(0001)", "cells_in_the_ending": 1, "outer_planes_before_relaxing": "Ru, Ru at 2.1 Å", "note": "The lattice lengths are the unstrained crystal's, and the bare levels the strained film's.", "bare_work_function_eV": 5.12}, "fit": "14 cells of Ru(0001) on 4 of Si₃N₄(10-10), with [5-720] along [1-216], in 88.2 Å² and 252 atoms; the film is strained by +2.4% and −2.4% in the plane and +0.2% along its normal", "values": {"electron_barrier_eV": 3.64, "hole_barrier_eV": 2.15, "work_of_separation_J_per_m2": 2.77, "shortest_distance_across_A": 2.1, "interface_dipole_eV": -0.25}, "standard_errors": {}, "definitions": {"electron_barrier_eV": "The substrate's conduction edge less the Fermi level.", "hole_barrier_eV": "The Fermi level less the substrate's valence edge.", "work_of_separation_J_per_m2": "The energy to part the interface into two relaxed slabs, with the film still strained.", "shortest_distance_across_A": "The shortest distance between an atom of the substrate and one of the film.", "interface_dipole_eV": "How far joining raises the film's levels against the substrate's, from where a common vacuum level puts them."}, "search": ["the learned potential PET-MAD, with D3's dispersion, relaxed 32 placings, and has a work of separation of 2.74 J/m² for this one", "Si₃N₄ ends, before relaxing and in one cell of its face, in Si, N₃ at 0.6 Å, Si at 1.1 Å, Si at 1.5 Å", "Ru ends, before relaxing and in one cell of its face, in Ru, Ru at 2.1 Å"], "other_endings": [], "bonding": "shortest distance across 2.10 Å (Ru–N, the film's atom first); contacts within 1.17 times their covalent radii and 0.7 Å of both atoms' shortest: Ru–N 11.3 per nm² at 2.10–2.51 Å, Ru–Si 11.3 per nm² at 2.27–2.94 Å", "structure": {"cell_A": [[5.805, 7.597, 0.0], [-5.805, 7.597, 0.0], [0.0, 0.0, 44.8]], "symbols": "Si N N N Si Si N N Si Si N N N Si Si N N N Si Si N N Si Si N N N Si Si N N N Si Si N N Si Si N N N Si Si N N N Si Si N N Si Si N N N Si Si N N N Si Si N N Si Si N N N Si Si N N N Si Si N N Si Si N N N Si Si N N N Si Si N N Si Si N N N Si Si N N N Si Si N N Si Si N N N Si Si N N N Si Si N N Si Si N N N Si Si N N N Si Si N N Si Si N N N Si Si N N N Si Si N N Si Si N N N Si Si N N N Si Si N N Si Si N N N Si Ru Ru Ru Ru Ru Ru Ru Ru Ru Ru Ru Ru Ru Ru Ru Ru Ru Ru Ru Ru Ru Ru Ru Ru Ru Ru Ru Ru Ru Ru Ru Ru Ru Ru Ru Ru Ru Ru Ru Ru Ru Ru Ru Ru Ru Ru Ru Ru Ru Ru Ru Ru Ru Ru Ru Ru Ru Ru Ru Ru Ru Ru Ru Ru Ru Ru Ru Ru Ru Ru Ru Ru Ru Ru Ru Ru Ru Ru Ru Ru Ru Ru Ru Ru", "substrate_atoms": 168, "positions_from_the_learned_potential_A": [[3.63, 7.37, 7.4], [-0.72, 11.39, 7.22], [-0.73, 14.16, 7.34], [-2.18, 8.99, 7.52], [-0.73, 9.93, 7.93], [-0.73, 12.61, 8.3], [3.63, 5.27, 9.25], [-0.73, 9.95, 9.69], [-2.18, 10.01, 10.63], [3.63, 5.4, 10.99], [-0.73, 13.83, 11.43], [-2.18, 8.61, 11.65], [-2.18, 11.4, 11.65], [-0.73, 7.81, 12.14], [-2.18, 11.18, 13.38], [5.08, 7.6, 13.85], [-0.73, 10.37, 13.87], [3.63, 5.17, 14.08], [-0.73, 13.6, 14.52], [-0.73, 8.97, 14.9], [-2.18, 9.0, 15.85], [-0.73, 13.79, 16.25], [3.63, 6.22, 17.2], [-2.18, 9.19, 17.57], [-0.73, 10.03, 18.02], [3.63, 4.82, 18.22], [-2.18, 7.6, 18.24], [-0.73, 11.61, 18.72], [3.63, 7.38, 19.95], [-0.73, 11.4, 20.42], [-0.73, 14.18, 20.48], [-2.18, 8.97, 20.63], [-0.73, 9.81, 21.06], [-0.73, 12.76, 21.49], [3.62, 5.17, 22.46], [-0.74, 10.03, 22.78], [-2.17, 9.94, 23.73], [3.63, 5.12, 24.2], [-0.7, 13.52, 24.67], [-2.14, 8.38, 24.55], [-2.21, 11.16, 24.88], [-0.64, 7.63, 25.07], [0.72, 7.37, 7.4], [2.18, 3.79, 7.22], [2.18, 6.57, 7.34], [0.73, 1.39, 7.52], [-3.63, 9.93, 7.93], [2.18, 5.01, 8.3], [0.73, 5.27, 9.25], [-3.63, 9.95, 9.69], [0.73, 2.41, 10.63], [0.72, 5.4, 10.99], [2.18, 6.23, 11.43], [0.73, 1.01, 11.65], [0.73, 3.8, 11.65], [-3.63, 7.81, 12.14], [0.73, 3.58, 13.38], [2.18, 7.6, 13.85], [-3.63, 10.37, 13.87], [0.73, 5.17, 14.08], [2.18, 6.0, 14.52], [-3.63, 8.97, 14.9], [0.73, 1.41, 15.85], [2.18, 6.19, 16.25], [0.73, 6.22, 17.2], [0.73, 1.59, 17.57], [-3.63, 10.03, 18.02], [0.73, 4.82, 18.22], [-5.08, 7.6, 18.24], [2.18, 4.01, 18.72], [0.73, 7.38, 19.95], [2.17, 3.81, 20.43], [2.18, 6.58, 20.48], [0.73, 1.38, 20.64], [-3.63, 9.81, 21.08], [2.18, 5.17, 21.5], [0.73, 5.21, 22.47], [-3.62, 9.98, 22.79], [0.74, 2.42, 23.75], [0.74, 5.19, 24.21], [2.22, 6.0, 24.73], [-5.08, 8.45, 24.5], [0.73, 3.66, 24.9], [-3.64, 7.7, 25.07], [-5.08, 7.37, 7.4], [2.18, 11.39, 7.22], [-3.63, 6.57, 7.34], [0.73, 8.99, 7.52], [2.18, 9.93, 7.93], [-3.63, 5.01, 8.3], [0.73, 12.87, 9.25], [2.18, 9.95, 9.69], [0.73, 10.01, 10.63], [0.72, 13.0, 10.99], [-3.63, 6.23, 11.43], [0.73, 8.61, 11.65], [0.73, 11.4, 11.65], [2.18, 7.81, 12.14], [0.73, 11.18, 13.38], [-3.63, 7.6, 13.85], [2.18, 10.37, 13.87], [0.73, 12.77, 14.08], [-3.63, 6.0, 14.52], [2.18, 8.97, 14.9], [0.73, 9.0, 15.85], [-3.63, 6.19, 16.25], [0.73, 13.82, 17.2], [0.73, 9.19, 17.57], [2.18, 10.03, 18.02], [0.73, 12.42, 18.22], [0.73, 7.6, 18.24], [2.18, 11.61, 18.72], [-5.08, 7.38, 19.95], [2.18, 11.41, 20.42], [-3.63, 6.58, 20.49], [0.73, 8.98, 20.63], [2.19, 9.81, 21.04], [-3.63, 5.16, 21.49], [0.72, 12.76, 22.44], [2.19, 10.05, 22.74], [0.74, 9.9, 23.66], [0.72, 12.7, 24.17], [-3.67, 6.0, 24.66], [0.73, 8.28, 24.23], [0.79, 11.13, 24.88], [2.18, 7.72, 25.01], [-2.18, 7.37, 7.4], [-0.72, 3.79, 7.22], [-0.73, 6.57, 7.34], [3.63, 8.99, 7.52], [-0.73, 2.33, 7.93], [-0.73, 5.01, 8.3], [-2.18, 5.27, 9.25], [-0.73, 2.35, 9.69], [3.63, 10.01, 10.63], [-2.18, 5.4, 10.99], [-0.73, 6.23, 11.43], [3.63, 8.61, 11.65], [-2.18, 3.8, 11.65], [5.08, 7.81, 12.14], [-2.18, 3.58, 13.38], [-0.73, 7.6, 13.85], [-0.73, 2.78, 13.87], [-2.18, 5.17, 14.08], [-0.73, 6.0, 14.52], [-0.73, 1.38, 14.9], [3.63, 9.0, 15.85], [-0.73, 6.19, 16.25], [-2.18, 6.22, 17.2], [3.63, 9.19, 17.57], [-0.73, 2.43, 18.02], [-2.18, 4.82, 18.22], [3.63, 7.6, 18.24], [-0.73, 4.01, 18.72], [-2.18, 7.38, 19.95], [-0.72, 3.82, 20.43], [-0.73, 6.58, 20.49], [3.64, 8.98, 20.63], [-0.72, 2.23, 21.08], [-0.72, 5.17, 21.51], [-2.19, 5.16, 22.47], [-0.71, 2.48, 22.79], [3.63, 9.92, 23.68], [-2.2, 5.12, 24.21], [-0.77, 5.94, 24.7], [3.65, 8.3, 24.25], [-2.24, 3.53, 24.94], [5.06, 7.65, 25.01], [3.44, 7.48, 37.58], [2.49, 8.73, 35.52], [3.45, 7.47, 33.37], [2.5, 8.74, 31.27], [3.39, 7.42, 29.2], [2.51, 8.68, 27.14], [-1.96, 12.36, 37.58], [2.91, 6.01, 35.52], [-1.95, 12.35, 33.37], [2.9, 5.98, 31.27], [-1.96, 12.36, 29.05], [2.8, 6.02, 27.01], [0.53, 11.28, 37.58], [-0.41, 12.52, 35.52], [0.54, 11.27, 33.37], [-0.41, 12.51, 31.25], [0.56, 11.3, 29.06], [-0.44, 12.63, 27.0], [0.95, 8.57, 37.58], [0.0, 9.81, 35.52], [0.96, 8.55, 33.37], [-0.01, 9.83, 31.25], [0.96, 8.61, 29.15], [0.08, 9.82, 27.05], [1.36, 5.85, 37.58], [0.42, 7.1, 35.52], [1.37, 5.84, 33.37], [0.42, 7.09, 31.24], [1.38, 5.76, 29.12], [0.42, 7.17, 27.17], [1.78, 3.14, 37.58], [0.83, 4.38, 35.52], [1.79, 3.13, 33.37], [0.84, 4.36, 31.25], [1.82, 3.09, 29.04], [0.85, 4.18, 26.96], [-1.54, 9.65, 37.58], [-2.48, 10.9, 35.52], [-1.53, 9.64, 33.37], [-2.48, 10.9, 31.24], [-1.54, 9.67, 29.06], [-2.44, 10.94, 26.93], [-1.13, 6.94, 37.58], [-2.07, 8.18, 35.52], [-1.12, 6.93, 33.37], [-2.08, 8.2, 31.24], [-1.16, 6.97, 29.12], [-2.07, 8.28, 26.93], [-0.71, 4.22, 37.58], [-1.65, 5.47, 35.52], [-0.7, 4.21, 33.37], [-1.65, 5.46, 31.24], [-0.68, 4.19, 29.08], [-1.55, 5.48, 27.06], [-0.3, 1.51, 37.58], [-1.24, 2.76, 35.52], [-0.29, 1.5, 33.37], [-1.25, 2.77, 31.26], [-0.32, 1.58, 29.15], [-1.32, 2.81, 27.01], [0.12, 13.99, 37.58], [4.98, 7.64, 35.52], [0.13, 13.98, 33.37], [4.99, 7.63, 31.25], [0.19, 13.91, 29.14], [4.97, 7.62, 27.26], [-3.61, 8.02, 37.58], [1.25, 1.67, 35.52], [-3.6, 8.01, 33.37], [1.26, 1.67, 31.25], [-3.61, 7.99, 29.07], [1.2, 1.59, 27.01], [-3.2, 5.31, 37.58], [-4.14, 6.56, 35.52], [-3.19, 5.3, 33.37], [-4.11, 6.54, 31.24], [-3.15, 5.24, 29.09], [-4.09, 6.38, 26.98], [3.02, 10.19, 37.58], [2.08, 11.44, 35.52], [3.03, 10.18, 33.37], [2.07, 11.44, 31.24], [3.03, 10.24, 29.14], [2.13, 11.23, 26.53]], "relaxed_positions_A": [[3.63, 7.37, 7.4], [-0.72, 11.39, 7.22], [-0.73, 14.16, 7.34], [-2.18, 8.99, 7.52], [-0.73, 9.93, 7.93], [-0.73, 12.61, 8.3], [3.63, 5.27, 9.25], [-0.73, 9.95, 9.69], [-2.18, 10.01, 10.63], [3.63, 5.4, 10.99], [-0.73, 13.83, 11.43], [-2.18, 8.61, 11.65], [-2.18, 11.4, 11.65], [-0.73, 7.81, 12.14], [-2.18, 11.18, 13.38], [5.08, 7.6, 13.85], [-0.73, 10.37, 13.87], [3.63, 5.17, 14.08], [-0.73, 13.6, 14.52], [-0.73, 8.97, 14.9], [-2.18, 9.0, 15.85], [-0.73, 13.79, 16.25], [3.63, 6.22, 17.2], [-2.18, 9.19, 17.57], [-0.73, 10.03, 18.02], [3.63, 4.82, 18.22], [-2.18, 7.6, 18.24], [-0.73, 11.61, 18.72], [3.63, 7.38, 19.95], [-0.73, 11.41, 20.42], [-0.73, 14.17, 20.48], [-2.17, 8.98, 20.62], [-0.73, 9.81, 21.07], [-0.73, 12.76, 21.5], [3.63, 5.17, 22.46], [-0.73, 10.02, 22.78], [-2.16, 9.93, 23.74], [3.63, 5.1, 24.21], [-0.7, 13.48, 24.7], [-2.13, 8.37, 24.56], [-2.2, 11.15, 24.9], [-0.61, 7.63, 25.08], [0.72, 7.37, 7.4], [2.18, 3.79, 7.22], [2.18, 6.57, 7.34], [0.73, 1.39, 7.52], [-3.63, 9.93, 7.93], [2.18, 5.01, 8.3], [0.73, 5.27, 9.25], [-3.63, 9.95, 9.69], [0.73, 2.41, 10.63], [0.72, 5.4, 10.99], [2.18, 6.23, 11.43], [0.73, 1.01, 11.65], [0.73, 3.8, 11.65], [-3.63, 7.81, 12.14], [0.73, 3.58, 13.38], [2.18, 7.6, 13.85], [-3.63, 10.37, 13.87], [0.73, 5.17, 14.08], [2.18, 6.0, 14.52], [-3.63, 8.97, 14.9], [0.73, 1.41, 15.85], [2.18, 6.19, 16.25], [0.73, 6.22, 17.2], [0.73, 1.59, 17.57], [-3.63, 10.03, 18.02], [0.73, 4.82, 18.22], [-5.08, 7.6, 18.24], [2.18, 4.01, 18.72], [0.73, 7.38, 19.95], [2.17, 3.81, 20.43], [2.18, 6.58, 20.47], [0.73, 1.38, 20.63], [-3.62, 9.81, 21.08], [2.18, 5.18, 21.51], [0.73, 5.21, 22.48], [-3.61, 9.98, 22.79], [0.74, 2.4, 23.74], [0.74, 5.16, 24.24], [2.23, 5.97, 24.76], [-5.06, 8.4, 24.43], [0.73, 3.62, 24.91], [-3.64, 7.68, 25.09], [-5.08, 7.37, 7.4], [2.18, 11.39, 7.22], [-3.63, 6.57, 7.34], [0.73, 8.99, 7.52], [2.18, 9.93, 7.93], [-3.63, 5.01, 8.3], [0.73, 12.87, 9.25], [2.18, 9.95, 9.69], [0.73, 10.01, 10.63], [0.72, 13.0, 10.99], [-3.63, 6.23, 11.43], [0.73, 8.61, 11.65], [0.73, 11.4, 11.65], [2.18, 7.81, 12.14], [0.73, 11.18, 13.38], [-3.63, 7.6, 13.85], [2.18, 10.37, 13.87], [0.73, 12.77, 14.08], [-3.63, 6.0, 14.52], [2.18, 8.97, 14.9], [0.73, 9.0, 15.85], [-3.63, 6.19, 16.25], [0.73, 13.82, 17.2], [0.73, 9.19, 17.57], [2.18, 10.03, 18.02], [0.73, 12.42, 18.22], [0.73, 7.6, 18.24], [2.18, 11.61, 18.72], [-5.08, 7.38, 19.95], [2.18, 11.41, 20.42], [-3.63, 6.58, 20.48], [0.73, 8.98, 20.62], [2.19, 9.81, 21.05], [-3.63, 5.16, 21.5], [0.73, 12.76, 22.45], [2.2, 10.06, 22.74], [0.75, 9.89, 23.67], [0.72, 12.67, 24.19], [-3.66, 5.96, 24.7], [0.75, 8.26, 24.19], [0.78, 11.09, 24.9], [2.19, 7.72, 25.02], [-2.18, 7.37, 7.4], [-0.72, 3.79, 7.22], [-0.73, 6.57, 7.34], [3.63, 8.99, 7.52], [-0.73, 2.33, 7.93], [-0.73, 5.01, 8.3], [-2.18, 5.27, 9.25], [-0.73, 2.35, 9.69], [3.63, 10.01, 10.63], [-2.18, 5.4, 10.99], [-0.73, 6.23, 11.43], [3.63, 8.61, 11.65], [-2.18, 3.8, 11.65], [5.08, 7.81, 12.14], [-2.18, 3.58, 13.38], [-0.73, 7.6, 13.85], [-0.73, 2.78, 13.87], [-2.18, 5.17, 14.08], [-0.73, 6.0, 14.52], [-0.73, 1.38, 14.9], [3.63, 9.0, 15.85], [-0.73, 6.19, 16.25], [-2.18, 6.22, 17.2], [3.63, 9.19, 17.57], [-0.73, 2.43, 18.02], [-2.18, 4.82, 18.22], [3.63, 7.6, 18.24], [-0.73, 4.01, 18.72], [-2.18, 7.38, 19.95], [-0.72, 3.82, 20.43], [-0.73, 6.58, 20.48], [3.64, 8.98, 20.62], [-0.71, 2.23, 21.08], [-0.72, 5.18, 21.52], [-2.19, 5.18, 22.48], [-0.7, 2.48, 22.78], [3.64, 9.9, 23.69], [-2.19, 5.1, 24.22], [-0.77, 5.92, 24.74], [3.66, 8.27, 24.21], [-2.22, 3.51, 24.95], [5.07, 7.64, 25.0], [3.41, 7.5, 37.59], [2.46, 8.74, 35.54], [3.42, 7.49, 33.38], [2.47, 8.75, 31.26], [3.39, 7.46, 29.2], [2.49, 8.67, 27.16], [-1.99, 12.38, 37.59], [2.88, 6.03, 35.54], [-1.98, 12.37, 33.38], [2.88, 5.99, 31.25], [-1.96, 12.37, 29.07], [2.8, 6.04, 27.04], [0.5, 11.3, 37.59], [-0.44, 12.54, 35.54], [0.51, 11.29, 33.38], [-0.44, 12.53, 31.25], [0.53, 11.32, 29.07], [-0.46, 12.65, 27.01], [0.92, 8.58, 37.59], [-0.03, 9.83, 35.54], [0.93, 8.57, 33.38], [-0.03, 9.84, 31.24], [0.94, 8.61, 29.15], [0.05, 9.84, 27.06], [1.33, 5.87, 37.59], [0.39, 7.12, 35.54], [1.34, 5.86, 33.38], [0.4, 7.1, 31.24], [1.35, 5.8, 29.14], [0.39, 7.19, 27.19], [1.75, 3.16, 37.59], [0.8, 4.4, 35.54], [1.76, 3.15, 33.38], [0.82, 4.37, 31.24], [1.8, 3.1, 29.07], [0.84, 4.22, 27.02], [-1.57, 9.67, 37.59], [-2.51, 10.92, 35.54], [-1.56, 9.66, 33.38], [-2.5, 10.91, 31.23], [-1.54, 9.68, 29.07], [-2.46, 10.93, 26.97], [-1.16, 6.96, 37.59], [-2.1, 8.2, 35.54], [-1.15, 6.95, 33.38], [-2.09, 8.22, 31.23], [-1.18, 6.96, 29.13], [-2.09, 8.29, 26.98], [-0.74, 4.24, 37.59], [-1.68, 5.49, 35.54], [-0.73, 4.23, 33.38], [-1.66, 5.46, 31.25], [-0.7, 4.21, 29.09], [-1.58, 5.46, 27.07], [-0.33, 1.53, 37.59], [-1.27, 2.78, 35.54], [-0.32, 1.52, 33.38], [-1.27, 2.78, 31.24], [-0.32, 1.57, 29.15], [-1.32, 2.82, 27.0], [0.09, 14.01, 37.59], [4.95, 7.66, 35.54], [0.1, 14.0, 33.38], [4.97, 7.64, 31.25], [0.16, 13.95, 29.14], [4.95, 7.64, 27.26], [-3.64, 8.04, 37.59], [1.22, 1.69, 35.54], [-3.63, 8.03, 33.38], [1.23, 1.67, 31.25], [-3.64, 8.03, 29.08], [1.2, 1.65, 27.04], [-3.23, 5.33, 37.59], [-4.17, 6.57, 35.54], [-3.22, 5.32, 33.38], [-4.14, 6.55, 31.24], [-3.17, 5.25, 29.09], [-4.11, 6.4, 27.0], [2.99, 10.21, 37.59], [2.05, 11.46, 35.54], [3.0, 10.2, 33.38], [2.05, 11.45, 31.22], [3.02, 10.25, 29.12], [2.12, 11.28, 26.62]], "largest_force_eV_per_A": 0.044}, "notes_on_the_results": {"warnings": ["The slab of Si₃N₄ carries a field, by which its levels are put 0.19 eV higher at the interface than in its middle. The values are less sure for that.", "Alone, the slab of Si₃N₄ has states deep in its gap, as a face that isn't fully reconstructed does. Its bare levels, the dipole and the work may therefore be far from a real surface's, and so may the line-up where the crystals hardly bond."]}, "run_times": ["structure search with the learned potential PET-MAD and D3 (252 atoms): 904 s on 16 vCPUs (AMD EPYC).", "r²SCAN+rVV10 potentials and edges of a bulk crystal in our DFT code (14 atoms): 7 s on 16 vCPUs (AMD EPYC).", "HSE06 band edges of a bulk crystal in our DFT code (14 atoms): 12 s on 16 vCPUs (AMD EPYC).", "r²SCAN+rVV10 relaxation of a slab in our DFT code, 3 runs (84 to 252 atoms): 36 to 485 s each on 16 vCPUs (AMD EPYC).", "r²SCAN+rVV10 single point of a slab in our DFT code (252 atoms): 497 s on 60 vCPUs (AMD EPYC).", "r²SCAN+rVV10 single point of a slab in our DFT code, 2 runs (84 to 168 atoms): 30 to 115 s each on 16 vCPUs (AMD EPYC)."]}